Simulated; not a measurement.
{"series": "Adsorption of ammonia and the primary amines, RNH2, on fluorinated monoclinic HfO₂(-111), with 18.3 F per nm², beyond DFT", "what_changes": "the group R", "about": "These values are gathered from the members' own records, and the series may have further members that aren't given here. A pair of members is compared in the methods that have both. The methods disagree on it if two put it in opposite orders, each by more than any stated margin, and it's otherwise too close to tell if one is within that margin. Signs are counted likewise. A percentage is null where the mean size is within the margin. Agreement between methods doesn't show that they're right.", "quantities": [{"quantity": "adsorption energy, in eV", "methods_and_checks": ["Plane-wave PAW DFT, with one adsorbate in a periodic slab's cell. A learned potential proposed the poses, r²SCAN+rVV10 relaxed the best, and the other functionals took its lowest structure, which they relaxed again on metals and left as it was elsewhere, so another form may be lower in them. Each value is for the lowest structure found in which the adsorbate stays whole, counted from the clean slab and the free adsorbate, and is negative for binding. A member that reacted in every start, or in effect in its lowest structure, is missing. Reactions weren't searched for and no barrier was calculated, so a member with no remark on a lower product may be only metastable too. Members can also differ in their cell, as each one's coverage shows, and unlike surfaces in their slab's thickness and in how fully they're ended. The methods beyond DFT are single points on r²SCAN+rVV10's structures. The RPA takes the whole slab and PBEsol's orbitals, and rSE adds renormalised single excitations. A CCSD(T)-corrected value is RPA+rSE's on the slab, or failing that r²SCAN+rVV10's, plus CCSD(T)'s difference from it on a capped cluster."], "members": [{"member": "NH3", "note": "0.8 per nm²; N bonded to the surface's Hf at 2.36 Å, hydrogen-bonded, with 1 Hf–F bond of the slab opened; counted from a metastable form of the clean slab; in r²SCAN+rVV10 its class is unchecked against measurements; in RPA+rSE its class is unchecked against measurements", "RPA+rSE": -1.38, "RPA": -1.37, "r²SCAN+rVV10": -1.42, "rev-vdW-DF2": -1.23, "RPBE-D3": -1.08, "HSE06-D3": -1.43, "ωB97M-V": -1.42}, {"member": "MeNH2", "note": "0.8 per nm²; N bonded to the surface's Hf at 2.36 Å, hydrogen-bonded, with 1 Hf–F bond of the slab opened; counted from a metastable form of the clean slab; in r²SCAN+rVV10 its class is unchecked against measurements; in RPA+rSE its class is unchecked against measurements", "RPA+rSE": -1.62, "RPA": -1.58, "r²SCAN+rVV10": -1.65, "rev-vdW-DF2": -1.42, "RPBE-D3": -1.29, "HSE06-D3": -1.63, "ωB97M-V": -1.65}, {"member": "aniline", "note": "0.8 per nm²; N bonded to the surface's Hf at 2.36 Å, hydrogen-bonded, with 3 Hf–O and 6 Hf–F bonds of the slab opened; counted from a metastable form of the clean slab; in r²SCAN+rVV10 its class is unchecked against measurements; in RPA+rSE its class is unchecked against measurements", "RPA+rSE": -1.47, "RPA": -1.59, "r²SCAN+rVV10": -1.57, "rev-vdW-DF2": -1.51, "RPBE-D3": -1.82, "HSE06-D3": -1.77, "ωB97M-V": -1.69}], "agreement": {"margin": 0.05, "all methods": {"on_each_member's_sign": {"agree": 3, "disagree": 0}, "on_each_pair's_order": {"agree": 2, "disagree": 1}}, "RPA against RPA+rSE": {"on_each_member's_sign": {"agree": 3, "disagree": 0}, "on_each_pair's_order": {"agree": 2, "disagree": 0, "too_close_to_tell": 1}, "mean_difference": -0.0233, "mean_absolute_difference_as_percent_of_the_mean_size": 3.8, "mean_absolute_difference_in_changes_between_members_as_percent_of_their_mean_size": 66.7}, "r²SCAN+rVV10 against RPA+rSE": {"on_each_member's_sign": {"agree": 3, "disagree": 0}, "on_each_pair's_order": {"agree": 3, "disagree": 0}, "mean_difference": -0.0567, "mean_absolute_difference_as_percent_of_the_mean_size": 3.8, "mean_absolute_difference_in_changes_between_members_as_percent_of_their_mean_size": 29.2}, "rev-vdW-DF2 against RPA+rSE": {"on_each_member's_sign": {"agree": 3, "disagree": 0}, "on_each_pair's_order": {"agree": 2, "disagree": 1}, "mean_difference": 0.103, "mean_absolute_difference_as_percent_of_the_mean_size": 8.7, "mean_absolute_difference_in_changes_between_members_as_percent_of_their_mean_size": 100.0}, "RPBE-D3 against RPA+rSE": {"on_each_member's_sign": {"agree": 3, "disagree": 0}, "on_each_pair's_order": {"agree": 2, "disagree": 1}, "mean_difference": 0.0933, "mean_absolute_difference_as_percent_of_the_mean_size": 21.9, "mean_absolute_difference_in_changes_between_members_as_percent_of_their_mean_size": 283.3}, "HSE06-D3 against RPA+rSE": {"on_each_member's_sign": {"agree": 3, "disagree": 0}, "on_each_pair's_order": {"agree": 2, "disagree": 1}, "mean_difference": -0.12, "mean_absolute_difference_as_percent_of_the_mean_size": 8.1, "mean_absolute_difference_in_changes_between_members_as_percent_of_their_mean_size": 120.8}, "ωB97M-V against RPA+rSE": {"on_each_member's_sign": {"agree": 3, "disagree": 0}, "on_each_pair's_order": {"agree": 2, "disagree": 0, "too_close_to_tell": 1}, "mean_difference": -0.0967, "mean_absolute_difference_as_percent_of_the_mean_size": 6.5, "mean_absolute_difference_in_changes_between_members_as_percent_of_their_mean_size": 79.2}}}]}